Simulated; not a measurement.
{"series": "Selective deposition: each precursor on a layer of AcOH [acetic acid] on amorphous Si₃N₄ with 4.3 NH₂ and 4.3 NH per nm²", "what_changes": "the precursor", "about": "These values are gathered from the members' own records, and the series may have further members that aren't given here. A pair of members is compared in the methods that have both. The methods disagree on it if two put it in opposite orders, each by more than any stated margin, and it's otherwise too close to tell if one is within that margin. Signs are counted likewise. A percentage is null where the mean size is within the margin. Agreement between methods doesn't show that they're right.", "quantities": [{"quantity": "the whole precursor's adsorption energy on the full layer, in eV", "methods_and_checks": ["Plane-wave PAW DFT on slabs in the DFT code. Learned potentials proposed the structures, r²SCAN+rVV10 converged them, and any other method is a single point on those. Energies have no zero-point terms. Each member has the fastest of its searched reactions, by transition-state theory at 250 °C and 10 Pa, so the sort can change along the series. A product can fall back until its by-product leaves, or until a further step uses it up, which is assumed to take a second. An H atom that splits off an arriving molecule on a metal is assumed not to return. The layer is one packing in a small periodic cell, on an ideal slab, and a missing molecule repeats in every cell. A real layer has a range of gaps, and boundaries and dirt, and can spread aside to make room. A co-reactant can also change it, as by hydrolysing a silane's remaining ligands. So these numbers don't say whether a real film grows. No barrier in a layer has been checked against a measurement. Forty cases on layers were searched again, from another seed and with twice the effort. In r²SCAN+rVV10, 76 bound states moved by 0.06 eV on average (5% of the binding), and three were lower by 0.2 to 0.9 eV. 126 reactions' tops moved by 0.15 eV (13% of their mean distance from the gas's level): 12 were lower by 0.2 to 1.3 eV, and 14 higher by 0.2 to 1.0. So the fastest rate at 250 °C moved over a hundredfold on 17 of 75 faces. Both searches share their potentials and their rules for sites, and can miss the same path. These are calculated steps on ideal slabs, and no forecast of whether or where a film grows, even where the methods agree. A rule that we built on such steps called 22 of 50 published cases of selective deposition rightly (44%), where always saying “no selectivity” gets 25."], "members": [{"member": "Hf(MeCp)₂Me(OMe) [methoxo(methyl)bis(methylcyclopentadienyl)hafnium]", "r²SCAN+rVV10": -0.86, "rev-vdW-DF2": -0.74, "optB88-vdW": -1.11, "HSE06-D3(BJ)": -0.87, "ωB97M-V": -0.99}, {"member": "Hf(MeCp)₂Me₂ [dimethylbis(methylcyclopentadienyl)hafnium]", "r²SCAN+rVV10": -0.93, "rev-vdW-DF2": -0.83, "optB88-vdW": -1.21, "HSE06-D3(BJ)": -0.99, "ωB97M-V": -1.07}, {"member": "Hf(NEtMe)₄ [tetrakis(ethylmethylamido)hafnium]", "r²SCAN+rVV10": -0.99, "rev-vdW-DF2": -0.85, "optB88-vdW": -1.29, "HSE06-D3(BJ)": -0.99, "ωB97M-V": -1.12}, {"member": "Hf(NMe₂)₄ [tetrakis(dimethylamido)hafnium]", "r²SCAN+rVV10": -0.87, "rev-vdW-DF2": -0.7, "optB88-vdW": -1.09, "HSE06-D3(BJ)": -0.83, "ωB97M-V": -0.98}, {"member": "Hf(NO₃)₄ [tetrakis(nitrato)hafnium]", "r²SCAN+rVV10": -1.35, "rev-vdW-DF2": -1.1, "optB88-vdW": -1.41, "HSE06-D3(BJ)": -1.16, "ωB97M-V": -1.38}, {"member": "Hf(OiPr)₄ [tetraisopropoxohafnium]", "r²SCAN+rVV10": -1.13, "rev-vdW-DF2": -0.85, "optB88-vdW": -1.38, "ωB97M-V": -1.29}, {"member": "Hf(OtBu)₄ [tetrakis(tert-butoxo)hafnium]", "r²SCAN+rVV10": -0.97, "rev-vdW-DF2": -0.76, "optB88-vdW": -1.34, "ωB97M-V": -1.13}, {"member": "HfCl₄ [hafnium tetrachloride]", "r²SCAN+rVV10": -1.8, "rev-vdW-DF2": -1.51, "optB88-vdW": -1.75, "HSE06-D3(BJ)": -1.82, "ωB97M-V": -1.95}, {"member": "HfCp(NMe₂)₃ [(cyclopentadienyl)tris(dimethylamido)hafnium]", "r²SCAN+rVV10": -0.88, "rev-vdW-DF2": -0.77, "optB88-vdW": -1.14, "HSE06-D3(BJ)": -0.9, "ωB97M-V": -1.0}, {"member": "HfCp(OMe)₃ [(cyclopentadienyl)trimethoxohafnium]", "r²SCAN+rVV10": -0.83, "rev-vdW-DF2": -0.6, "optB88-vdW": -0.97, "HSE06-D3(BJ)": -0.71, "ωB97M-V": -0.97}, {"member": "HfCpCl₃ [trichloro(cyclopentadienyl)hafnium]", "r²SCAN+rVV10": -1.01, "rev-vdW-DF2": -0.72, "optB88-vdW": -1.05, "ωB97M-V": -1.27}, {"member": "HfCp₂Cl₂ [dichlorobis(cyclopentadienyl)hafnium]", "r²SCAN+rVV10": -0.92, "rev-vdW-DF2": -0.78, "optB88-vdW": -1.12, "HSE06-D3(BJ)": -0.96, "ωB97M-V": -1.08}, {"member": "HfCp₂Me₂ [bis(cyclopentadienyl)dimethylhafnium]", "r²SCAN+rVV10": -0.86, "rev-vdW-DF2": -0.75, "optB88-vdW": -1.08, "HSE06-D3(BJ)": -0.9, "ωB97M-V": -1.0}, {"member": "HfI₄ [hafnium tetraiodide]", "r²SCAN+rVV10": -1.4, "rev-vdW-DF2": -1.05, "optB88-vdW": -1.33, "HSE06-D3(BJ)": -1.61, "ωB97M-V": -1.7}, {"member": "Mo(CO)₆ [hexacarbonylmolybdenum]", "r²SCAN+rVV10": -0.62, "rev-vdW-DF2": -0.51, "optB88-vdW": -0.78, "HSE06-D3(BJ)": -0.64, "ωB97M-V": -0.68}, {"member": "Mo(MeCp)(CO)₂(NO) [dicarbonyl(methylcyclopentadienyl)(nitrosyl)molybdenum]", "r²SCAN+rVV10": -0.88, "rev-vdW-DF2": -0.75, "optB88-vdW": -1.07, "HSE06-D3(BJ)": -0.88, "ωB97M-V": -1.01}, {"member": "Mo(NtBu)₂(NMe₂)₂ [bis(tert-butylimido)bis(dimethylamido)molybdenum]", "rev-vdW-DF2": -0.81, "optB88-vdW": -1.27, "HSE06-D3(BJ)": -0.98, "ωB97M-V": -1.07}, {"member": "Mo(PhEt)₂ [bis(ethylbenzene)molybdenum]", "r²SCAN+rVV10": -0.96, "rev-vdW-DF2": -0.83, "optB88-vdW": -1.23, "HSE06-D3(BJ)": -1.0}, {"member": "Mo(cht)(CO)₃ [tricarbonyl(cycloheptatriene)molybdenum]", "r²SCAN+rVV10": -0.88, "rev-vdW-DF2": -0.76, "optB88-vdW": -1.07, "HSE06-D3(BJ)": -0.88, "ωB97M-V": -0.96}, {"member": "MoCl₅ [molybdenum pentachloride]", "r²SCAN+rVV10": -0.86, "rev-vdW-DF2": -0.73, "optB88-vdW": -0.89, "HSE06-D3(BJ)": -0.87}, {"member": "MoCp₂H₂ [bis(cyclopentadienyl)dihydridomolybdenum]", "r²SCAN+rVV10": -0.84, "rev-vdW-DF2": -0.75, "HSE06-D3(BJ)": -0.91}, {"member": "MoF₆ [molybdenum hexafluoride]", "r²SCAN+rVV10": -0.59, "rev-vdW-DF2": -0.44, "optB88-vdW": -0.7, "HSE06-D3(BJ)": -0.32}, {"member": "MoOF₄ [tetrafluorooxomolybdenum]", "r²SCAN+rVV10": -1.27, "rev-vdW-DF2": -1.07, "optB88-vdW": -1.29, "HSE06-D3(BJ)": -1.22}, {"member": "MoO₂(acac)₂ [bis(acetylacetonato)dioxomolybdenum]", "r²SCAN+rVV10": -1.04, "rev-vdW-DF2": -0.87, "optB88-vdW": -1.26, "HSE06-D3(BJ)": -1.1, "ωB97M-V": -1.11}, {"member": "MoO₂Br₂ [dibromodioxomolybdenum]", "r²SCAN+rVV10": -0.98, "rev-vdW-DF2": -0.74, "optB88-vdW": -1.01, "HSE06-D3(BJ)": -1.14}, {"member": "MoO₂Cl₂ [dichlorodioxomolybdenum]", "r²SCAN+rVV10": -1.16, "rev-vdW-DF2": -0.89, "optB88-vdW": -1.13, "HSE06-D3(BJ)": -1.2, "ωB97M-V": -1.29}, {"member": "Ru(C₆H₆)(chd) [(benzene)(1,3-cyclohexadiene)ruthenium]", "r²SCAN+rVV10": -0.81, "rev-vdW-DF2": -0.71, "optB88-vdW": -1.02, "HSE06-D3(BJ)": -0.85}, {"member": "Ru(EtCp)(dmpd) [(2,4-dimethylpentadienyl)(ethylcyclopentadienyl)ruthenium]", "r²SCAN+rVV10": -0.96, "rev-vdW-DF2": -0.85, "optB88-vdW": -1.2, "HSE06-D3(BJ)": -1.0, "ωB97M-V": -1.11}, {"member": "Ru(EtCp)₂ [bis(ethylcyclopentadienyl)ruthenium]", "r²SCAN+rVV10": -0.85, "rev-vdW-DF2": -0.68, "optB88-vdW": -1.04, "HSE06-D3(BJ)": -0.81, "ωB97M-V": -0.99}, {"member": "Ru(PhEt)(Et-chd) [(1-ethyl-1,4-cyclohexadiene)(ethylbenzene)ruthenium]", "r²SCAN+rVV10": -0.97, "rev-vdW-DF2": -0.83, "optB88-vdW": -1.25, "HSE06-D3(BJ)": -0.96, "ωB97M-V": -1.13}, {"member": "Ru(acac)₂(CO)₂ [bis(acetylacetonato)dicarbonylruthenium]", "r²SCAN+rVV10": -0.9, "rev-vdW-DF2": -0.8, "optB88-vdW": -1.13, "HSE06-D3(BJ)": -0.92, "ωB97M-V": -0.96}, {"member": "Ru(acac)₃ [tris(acetylacetonato)ruthenium]", "r²SCAN+rVV10": -0.97, "rev-vdW-DF2": -0.88, "optB88-vdW": -1.3, "HSE06-D3(BJ)": -1.04}, {"member": "Ru(chd)(CO)₃ [tricarbonyl(1,3-cyclohexadiene)ruthenium]", "r²SCAN+rVV10": -0.77, "rev-vdW-DF2": -0.63, "HSE06-D3(BJ)": -0.75, "ωB97M-V": -0.88}, {"member": "Ru(cymene)(chd) [(1,3-cyclohexadiene)(p-cymene)ruthenium]", "rev-vdW-DF2": -0.85, "optB88-vdW": -1.23, "HSE06-D3(BJ)": -0.98}, {"member": "Ru(dmbd)(CO)₃ [tricarbonyl(2,3-dimethylbutadiene)ruthenium]", "r²SCAN+rVV10": -0.73, "rev-vdW-DF2": -0.61, "optB88-vdW": -0.92, "HSE06-D3(BJ)": -0.71, "ωB97M-V": -0.8}, {"member": "Ru(dmpd)₂ [bis(2,4-dimethylpentadienyl)ruthenium]", "r²SCAN+rVV10": -0.81, "rev-vdW-DF2": -0.67, "HSE06-D3(BJ)": -0.77}, {"member": "Ru(tmm)(CO)₃ [tricarbonyl(trimethylenemethane)ruthenium]", "r²SCAN+rVV10": -0.65, "rev-vdW-DF2": -0.56, "optB88-vdW": -0.83, "HSE06-D3(BJ)": -0.67, "ωB97M-V": -0.73}, {"member": "RuCpEt(CO)₂ [dicarbonyl(cyclopentadienyl)(ethyl)ruthenium]", "r²SCAN+rVV10": -0.84, "rev-vdW-DF2": -0.73, "HSE06-D3(BJ)": -0.83}, {"member": "RuCp₂ [bis(cyclopentadienyl)ruthenium]", "r²SCAN+rVV10": -0.76, "rev-vdW-DF2": -0.67, "HSE06-D3(BJ)": -0.81, "ωB97M-V": -0.87}, {"member": "Ti(NMe₂)₄ [tetrakis(dimethylamido)titanium]", "r²SCAN+rVV10": -0.87, "rev-vdW-DF2": -0.73, "optB88-vdW": -1.12, "HSE06-D3(BJ)": -0.84, "ωB97M-V": -0.99}, {"member": "TiCl₄ [titanium tetrachloride]", "r²SCAN+rVV10": -1.09, "rev-vdW-DF2": -0.79, "optB88-vdW": -1.05, "HSE06-D3(BJ)": -1.15}, {"member": "WCl₅ [tungsten pentachloride]", "r²SCAN+rVV10": -1.04, "rev-vdW-DF2": -0.9, "optB88-vdW": -1.06, "HSE06-D3(BJ)": -1.04}, {"member": "WF₆ [tungsten hexafluoride]", "r²SCAN+rVV10": -0.5, "rev-vdW-DF2": -0.37, "optB88-vdW": -0.56, "HSE06-D3(BJ)": -0.51}]}, {"quantity": "the energy of the fastest reaction's top on the full layer, from the reactants, in eV"}, {"quantity": "the whole precursor's adsorption energy on the layer with one molecule missing, in eV", "methods_and_checks": ["Plane-wave PAW DFT on slabs in the DFT code. Learned potentials proposed the structures, r²SCAN+rVV10 converged them, and any other method is a single point on those. Energies have no zero-point terms. Each member has the fastest of its searched reactions, by transition-state theory at 250 °C and 10 Pa, so the sort can change along the series. A product can fall back until its by-product leaves, or until a further step uses it up, which is assumed to take a second. An H atom that splits off an arriving molecule on a metal is assumed not to return. The layer is one packing in a small periodic cell, on an ideal slab, and a missing molecule repeats in every cell. A real layer has a range of gaps, and boundaries and dirt, and can spread aside to make room. A co-reactant can also change it, as by hydrolysing a silane's remaining ligands. So these numbers don't say whether a real film grows. No barrier in a layer has been checked against a measurement. Forty cases on layers were searched again, from another seed and with twice the effort. In r²SCAN+rVV10, 76 bound states moved by 0.06 eV on average (5% of the binding), and three were lower by 0.2 to 0.9 eV. 126 reactions' tops moved by 0.15 eV (13% of their mean distance from the gas's level): 12 were lower by 0.2 to 1.3 eV, and 14 higher by 0.2 to 1.0. So the fastest rate at 250 °C moved over a hundredfold on 17 of 75 faces. Both searches share their potentials and their rules for sites, and can miss the same path. These are calculated steps on ideal slabs, and no forecast of whether or where a film grows, even where the methods agree. A rule that we built on such steps called 22 of 50 published cases of selective deposition rightly (44%), where always saying “no selectivity” gets 25."], "members": [{"member": "Hf(MeCp)₂Me(OMe) [methoxo(methyl)bis(methylcyclopentadienyl)hafnium]", "r²SCAN+rVV10": -1.07, "optB88-vdW": -1.34, "HSE06-D3(BJ)": -1.11, "ωB97M-V": -1.22}, {"member": "Hf(MeCp)₂Me₂ [dimethylbis(methylcyclopentadienyl)hafnium]", "r²SCAN+rVV10": -0.98, "rev-vdW-DF2": -0.84, "optB88-vdW": -1.24, "HSE06-D3(BJ)": -0.98, "ωB97M-V": -1.13}, {"member": "Hf(NEtMe)₄ [tetrakis(ethylmethylamido)hafnium]", "r²SCAN+rVV10": -1.21, "optB88-vdW": -1.45, "HSE06-D3(BJ)": -1.16, "ωB97M-V": -1.33}, {"member": "Hf(NMe₂)₄ [tetrakis(dimethylamido)hafnium]", "r²SCAN+rVV10": -1.15, "optB88-vdW": -1.29, "HSE06-D3(BJ)": -1.07, "ωB97M-V": -1.25}, {"member": "Hf(NO₃)₄ [tetrakis(nitrato)hafnium]", "r²SCAN+rVV10": -1.47, "rev-vdW-DF2": -1.07, "optB88-vdW": -1.51, "HSE06-D3(BJ)": -1.15, "ωB97M-V": -1.62}, {"member": "Hf(OiPr)₄ [tetraisopropoxohafnium]", "r²SCAN+rVV10": -1.4, "rev-vdW-DF2": -1.12, "optB88-vdW": -1.66, "HSE06-D3(BJ)": -1.29, "ωB97M-V": -1.51}, {"member": "Hf(OtBu)₄ [tetrakis(tert-butoxo)hafnium]", "r²SCAN+rVV10": -1.33, "rev-vdW-DF2": -1.04, "optB88-vdW": -1.59, "HSE06-D3(BJ)": -1.24, "ωB97M-V": -1.5}, {"member": "HfCl₄ [hafnium tetrachloride]", "r²SCAN+rVV10": -2.12, "rev-vdW-DF2": -1.77, "optB88-vdW": -2.05, "HSE06-D3(BJ)": -2.22, "ωB97M-V": -2.32}, {"member": "HfCp(NMe₂)₃ [(cyclopentadienyl)tris(dimethylamido)hafnium]", "rev-vdW-DF2": -0.72, "optB88-vdW": -1.15, "HSE06-D3(BJ)": -0.92, "ωB97M-V": -1.11}, {"member": "HfCp(OMe)₃ [(cyclopentadienyl)trimethoxohafnium]", "r²SCAN+rVV10": -1.01, "rev-vdW-DF2": -0.86, "optB88-vdW": -1.24, "HSE06-D3(BJ)": -1.01, "ωB97M-V": -1.14}, {"member": "HfCpCl₃ [trichloro(cyclopentadienyl)hafnium]", "r²SCAN+rVV10": -1.46, "rev-vdW-DF2": -1.17, "optB88-vdW": -1.5, "HSE06-D3(BJ)": -1.54, "ωB97M-V": -1.71}, {"member": "HfCp₂Cl₂ [dichlorobis(cyclopentadienyl)hafnium]", "r²SCAN+rVV10": -1.05, "rev-vdW-DF2": -0.93, "optB88-vdW": -1.25, "HSE06-D3(BJ)": -1.11, "ωB97M-V": -1.2}, {"member": "HfCp₂Me₂ [bis(cyclopentadienyl)dimethylhafnium]", "rev-vdW-DF2": -0.8, "optB88-vdW": -1.13, "ωB97M-V": -1.06}, {"member": "HfI₄ [hafnium tetraiodide]", "r²SCAN+rVV10": -1.84, "rev-vdW-DF2": -1.44, "optB88-vdW": -1.77, "HSE06-D3(BJ)": -2.25, "ωB97M-V": -2.25}, {"member": "Mo(CO)₆ [hexacarbonylmolybdenum]", "r²SCAN+rVV10": -0.63, "rev-vdW-DF2": -0.46, "optB88-vdW": -0.77, "HSE06-D3(BJ)": -0.65, "ωB97M-V": -0.67}, {"member": "Mo(MeCp)(CO)₂(NO) [dicarbonyl(methylcyclopentadienyl)(nitrosyl)molybdenum]", "r²SCAN+rVV10": -0.86, "rev-vdW-DF2": -0.72, "optB88-vdW": -0.99, "HSE06-D3(BJ)": -0.9, "ωB97M-V": -0.97}, {"member": "Mo(NtBu)₂(NMe₂)₂ [bis(tert-butylimido)bis(dimethylamido)molybdenum]", "r²SCAN+rVV10": -0.99, "rev-vdW-DF2": -0.84, "optB88-vdW": -1.27, "ωB97M-V": -1.11}, {"member": "Mo(PhEt)₂ [bis(ethylbenzene)molybdenum]", "r²SCAN+rVV10": -1.07, "rev-vdW-DF2": -0.9, "optB88-vdW": -1.34, "HSE06-D3(BJ)": -1.1, "ωB97M-V": -1.28}, {"member": "Mo(cht)(CO)₃ [tricarbonyl(cycloheptatriene)molybdenum]", "r²SCAN+rVV10": -0.86, "rev-vdW-DF2": -0.74, "optB88-vdW": -1.06, "HSE06-D3(BJ)": -0.89, "ωB97M-V": -0.96}, {"member": "MoCl₅ [molybdenum pentachloride]", "r²SCAN+rVV10": -1.32, "rev-vdW-DF2": -1.14, "optB88-vdW": -1.4, "HSE06-D3(BJ)": -1.32}, {"member": "MoCp₂H₂ [bis(cyclopentadienyl)dihydridomolybdenum]", "r²SCAN+rVV10": -0.87, "rev-vdW-DF2": -0.76, "optB88-vdW": -1.04, "HSE06-D3(BJ)": -0.91, "ωB97M-V": -1.01}, {"member": "MoF₆ [molybdenum hexafluoride]", "r²SCAN+rVV10": -0.9, "rev-vdW-DF2": -0.53, "optB88-vdW": -0.78, "HSE06-D3(BJ)": -0.69}, {"member": "MoOF₄ [tetrafluorooxomolybdenum]", "r²SCAN+rVV10": -1.27, "rev-vdW-DF2": -1.05, "optB88-vdW": -1.25, "HSE06-D3(BJ)": -1.19}, {"member": "MoO₂(acac)₂ [bis(acetylacetonato)dioxomolybdenum]", "r²SCAN+rVV10": -1.05, "rev-vdW-DF2": -0.89, "optB88-vdW": -1.33, "HSE06-D3(BJ)": -1.14}, {"member": "MoO₂Br₂ [dibromodioxomolybdenum]", "r²SCAN+rVV10": -1.34, "rev-vdW-DF2": -1.07, "optB88-vdW": -1.3, "HSE06-D3(BJ)": -1.49}, {"member": "MoO₂Cl₂ [dichlorodioxomolybdenum]", "r²SCAN+rVV10": -1.32, "rev-vdW-DF2": -1.07, "optB88-vdW": -1.29, "HSE06-D3(BJ)": -1.41, "ωB97M-V": -1.38}, {"member": "Ru(C₆H₆)(chd) [(benzene)(1,3-cyclohexadiene)ruthenium]", "r²SCAN+rVV10": -0.87, "rev-vdW-DF2": -0.72, "optB88-vdW": -1.04, "HSE06-D3(BJ)": -0.85}, {"member": "Ru(EtCp)(dmpd) [(2,4-dimethylpentadienyl)(ethylcyclopentadienyl)ruthenium]", "r²SCAN+rVV10": -1.01, "rev-vdW-DF2": -0.91, "optB88-vdW": -1.26, "HSE06-D3(BJ)": -1.07, "ωB97M-V": -1.16}, {"member": "Ru(EtCp)₂ [bis(ethylcyclopentadienyl)ruthenium]", "r²SCAN+rVV10": -0.98, "rev-vdW-DF2": -0.81, "optB88-vdW": -1.15, "HSE06-D3(BJ)": -0.97, "ωB97M-V": -1.12}, {"member": "Ru(PhEt)(Et-chd) [(1-ethyl-1,4-cyclohexadiene)(ethylbenzene)ruthenium]", "r²SCAN+rVV10": -1.02, "rev-vdW-DF2": -0.87, "optB88-vdW": -1.29, "HSE06-D3(BJ)": -1.01}, {"member": "Ru(acac)₂(CO)₂ [bis(acetylacetonato)dicarbonylruthenium]", "r²SCAN+rVV10": -1.01, "rev-vdW-DF2": -0.78, "optB88-vdW": -1.27, "HSE06-D3(BJ)": -0.98}, {"member": "Ru(acac)₃ [tris(acetylacetonato)ruthenium]", "r²SCAN+rVV10": -1.18, "rev-vdW-DF2": -1.06, "optB88-vdW": -1.55, "HSE06-D3(BJ)": -1.22}, {"member": "Ru(chd)(CO)₃ [tricarbonyl(1,3-cyclohexadiene)ruthenium]", "r²SCAN+rVV10": -0.8, "rev-vdW-DF2": -0.64, "optB88-vdW": -0.97, "HSE06-D3(BJ)": -0.75, "ωB97M-V": -0.9}, {"member": "Ru(cymene)(chd) [(1,3-cyclohexadiene)(p-cymene)ruthenium]", "r²SCAN+rVV10": -1.07, "rev-vdW-DF2": -0.88, "optB88-vdW": -1.33, "HSE06-D3(BJ)": -1.04, "ωB97M-V": -1.27}, {"member": "Ru(dmbd)(CO)₃ [tricarbonyl(2,3-dimethylbutadiene)ruthenium]", "r²SCAN+rVV10": -0.78, "rev-vdW-DF2": -0.68, "HSE06-D3(BJ)": -0.82, "ωB97M-V": -0.82}, {"member": "Ru(dmpd)₂ [bis(2,4-dimethylpentadienyl)ruthenium]", "r²SCAN+rVV10": -0.89, "rev-vdW-DF2": -0.71, "optB88-vdW": -1.08, "HSE06-D3(BJ)": -0.87, "ωB97M-V": -1.06}, {"member": "Ru(tmm)(CO)₃ [tricarbonyl(trimethylenemethane)ruthenium]", "r²SCAN+rVV10": -0.7, "rev-vdW-DF2": -0.54, "optB88-vdW": -0.84, "HSE06-D3(BJ)": -0.66, "ωB97M-V": -0.73}, {"member": "RuCpEt(CO)₂ [dicarbonyl(cyclopentadienyl)(ethyl)ruthenium]", "r²SCAN+rVV10": -0.86, "rev-vdW-DF2": -0.72, "HSE06-D3(BJ)": -0.86}, {"member": "RuCp₂ [bis(cyclopentadienyl)ruthenium]", "r²SCAN+rVV10": -0.85, "rev-vdW-DF2": -0.68, "optB88-vdW": -0.97, "HSE06-D3(BJ)": -0.86, "ωB97M-V": -0.98}, {"member": "Ti(NMe₂)₄ [tetrakis(dimethylamido)titanium]", "r²SCAN+rVV10": -0.88, "rev-vdW-DF2": -0.7, "optB88-vdW": -1.08, "HSE06-D3(BJ)": -0.88, "ωB97M-V": -1.01}, {"member": "TiCl₄ [titanium tetrachloride]", "r²SCAN+rVV10": -1.43, "rev-vdW-DF2": -1.14, "optB88-vdW": -1.4, "HSE06-D3(BJ)": -1.53, "ωB97M-V": -1.52}, {"member": "WCl₅ [tungsten pentachloride]", "r²SCAN+rVV10": -1.32, "rev-vdW-DF2": -1.11, "optB88-vdW": -1.33, "HSE06-D3(BJ)": -1.3}, {"member": "WF₆ [tungsten hexafluoride]", "r²SCAN+rVV10": -0.84, "rev-vdW-DF2": -0.48, "optB88-vdW": -0.73, "HSE06-D3(BJ)": -0.7}]}, {"quantity": "the energy of the fastest reaction's top on the layer with one molecule missing, from the reactants, in eV"}]}